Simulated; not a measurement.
{"formula": "Ca3In2Sn4", "space_group": "C2/m", "property": "Bader charges", "method": {"name": "r²SCAN, with Bader's analysis of the density", "program": "our DFT code", "known_error": "In our tests on over 100 crystals, our DFT code's and VASP's mean charges of an element differed by 0.01 e in the median, and by about 0.3 e at most, in perchlorates, where our DFT code's match a calculation with all the electrons."}, "notes": ["Sites are numbered by element in the order of the structure's list, and are given only where an element's atoms differ by 0.05 e or more.", "A Bader charge is not an oxidation state: in a salt it's usually smaller, and in an alloy it also counts how the atoms share the space.", "Our own script averages the atoms' charges, and gives any maximum of the density on a bond between two like atoms of a non-metal or metalloid to those atoms.", "Electrons between the atoms, as in an electride, count as an atom's unless the density has a maximum there.", "The values leave out spin–orbit coupling."], "values": {"mean_charges_e": {"Ca": 1.38, "In": -0.15, "Sn": -0.96}, "charges_of_unlike_sites_e": {"Sn1": -1.02, "Sn2": -0.9}, "mean_basin_volumes_Å3": {"Ca": 16.2, "In": 28.5, "Sn": 39.2}}, "structure": {"cell": {"a": 13.016, "b": 4.501, "c": 9.708, "beta": 112.66}, "sites": [["Ca", "2a", 0, 0, 0], ["Ca", "4i", 0.3807, 0, 0.3125], ["In", "4i", 0.2987, 0, 0.6555], ["Sn", "4i", 0.0776, 0, 0.3859], ["Sn", "4i", 0.3046, 0, 0.9602]], "relaxed_in": "r²SCAN", "starting_structure": "a guess, made by putting other elements into a structure that a learned potential had relaxed, and scaling its cell"}, "ground_state": {"method": "r²SCAN", "program": "our DFT code", "energy_above_hull_meV_per_atom": 70, "magnetic_order": "none"}, "run_times": {"this_property": ["Our DFT code, r²SCAN single point with Bader charges (9 atoms, 400 k-points): 15 s on 16 vCPUs (AMD EPYC)."]}}